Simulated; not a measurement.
{"material": "P2₁/m V₂O₅(001) on P6₃/mmc K₃Bi(0001)", "family": "junctions of semiconductors and insulators", "design": {"substrate": "K3Bi", "film": "V2O5", "fit": 1}, "method": "One abrupt interface between two stoichiometric slabs in vacuum, at 0 K, with the film strained to the substrate. Indices are on the axes of each space group's standard setting. Each crystal was relaxed beforehand in r²SCAN+rVV10 in VASP. The learned potential PET-MAD ranked its faces and endings, and with D3 chose the arrangement, and but for magnetic metals and some other magnets set the film's thinning and inner displacements and each slab's far face, which DFT holds as they are. r²SCAN+rVV10 in our DFT code (PAW, 480 eV, dipole correction) relaxed up to 6 Å on each side of the interface, and the same atoms of each slab alone, for up to three pairs of endings. The values are those of the pair with the highest work of separation less the cost of its two cuts, which is the potential's less what the bare slabs gain in DFT. Band edges are those of the unstrained bulk crystals in HSE06, plus any spin–orbit shift, lined up by the atoms' potentials in each slab's middle, and followed to the interface along any field there. The spin–orbit shifts of K₃Bi are HSE06's own, on that build. They're how far the whole zone's edges move, against the mean potential, when the coupling is turned on.", "check_against_measurements": {"summary": "The valence offsets were compared with published measurements on 103 pairs, whatever face was measured, and the conduction offsets on 40, many of them derived from measured gaps. They were 0.91 and 0.93 eV off (root mean square). Half of the valence offsets were within 0.38 eV, but 19 missed by over 1 eV, and the worst by 3.9 eV. Sorted afterwards, those with a face that is said to be made neutral by a partly filled plane, or with a warning of a field, did no better than predicting no change, and those with a gap of over 6 eV were about 1.2 eV off. The work and the dipole are unchecked. About a fifth of the library was added after this comparison: most of its magnets, ordered alloys and semimetals, every crystal of over 24 atoms, and those with Pr, Nd or a noble gas.", "properties": {"valence offset": {"bar": "missed, with a mean error in a change of 0.92 eV, against a bar of 0.35 and 1.76 for predicting no change", "least_change_taken_as_resolved": "0.95 eV"}, "conduction offset": {"bar": "missed, with a mean error in a change of 0.70 eV, against a bar of 0.35 and 1.42 for predicting no change", "least_change_taken_as_resolved": "0.95 eV"}}}, "warnings": ["Nothing tests how far the two crystals would react in time, or whether this interface could be grown. Other faces, endings or oxygen contents can give very different values."], "caution": "Some of these results are doubtful; see the notes after them.", "substrate": {"formula": "K3Bi", "space_group": "P6_3/mmc", "lattice_lengths_A": [6.129, 6.129, 10.856], "face": "(0001)", "cells_in_the_ending": 1, "outer_planes_before_relaxing": "K, KBi at 1.8 Å", "on_the_relaxed_bare_face": "each element's outermost atom lies at a depth of 0.0 Å for K and 1.8 Å for Bi", "hse06_gap_eV": 0.06, "r2scan_rvv10_gap_without_spin_orbit_coupling_eV": 0.44, "spin_orbit_coupling_included": true, "bare_ionisation_energy_eV": 2.26, "bare_electron_affinity_eV": 2.19}, "film": {"formula": "V2O5", "space_group": "P2_1/m", "lattice_lengths_A": [6.248, 3.549, 6.996], "face": "(001)", "cells_in_the_ending": 1, "outer_planes_before_relaxing": "O, VO at 1.5 Å, O₂ at 2.2 Å, V at 2.8 Å", "on_the_relaxed_bare_face": "each element's outermost atom lies at a depth of 0.0 Å for O and 1.5 Å for V", "note": "The lattice lengths are the unstrained crystal's, and the bare levels the strained film's.", "hse06_gap_eV": 2.83, "r2scan_rvv10_gap_without_spin_orbit_coupling_eV": 1.75, "spin_orbit_coupling_included": false, "bare_ionisation_energy_eV": 9.77, "bare_electron_affinity_eV": 6.94}, "fit": "3 cells of V₂O₅(001) on 2 of K₃Bi(0001), with [100] along [11-20], in 65.1 Å² and 166 atoms; the film is strained by −0.3% and −1.9% in the plane and +1.8% along its normal", "values": {"valence_offset_eV": -2.67, "conduction_offset_eV": 0.1, "work_of_separation_J_per_m2": 2.0, "shortest_distance_across_A": 2.55, "interface_dipole_eV": 4.84, "alignment": "between types I and II, as the two conduction edges are nearly level"}, "standard_errors": {"valence_offset_eV": 0.2, "conduction_offset_eV": 0.2, "interface_dipole_eV": 0.2}, "definitions": {"valence_offset_eV": "The film's valence edge less the substrate's.", "conduction_offset_eV": "The film's conduction edge less the substrate's.", "work_of_separation_J_per_m2": "The energy to part the interface into two relaxed slabs, with the film still strained.", "shortest_distance_across_A": "The shortest distance between an atom of the substrate and one of the film.", "interface_dipole_eV": "How far joining raises the film's levels against the substrate's, from where a common vacuum level puts them.", "standard_errors": "Rough allowances for tied endings, a field in a slab, charge in r²SCAN's bands or a semimetal's gap on the k-mesh. They aren't statistical, and leave out the method's own error."}, "search": ["the learned potential PET-MAD, with D3's dispersion, relaxed 32 placings, and has a work of separation of 2.04 J/m² for this one", "K₃Bi ends, before relaxing and in one cell of its face, in K, KBi at 1.8 Å", "V₂O₅ ends, before relaxing and in one cell of its face, in O, VO at 1.5 Å, O₂ at 2.2 Å, V at 2.8 Å"], "other_endings": [], "bonding": "shortest distance across 2.55 Å (O–K, the film's atom first); contacts within 1.17 times their covalent radii and 0.7 Å of both atoms' shortest: O–K 35.4 per nm² at 2.55–3.13 Å, V–K 9.2 per nm² at 3.20–3.31 Å", "structure": {"cell_A": [[6.129, 0.0, 0.0], [0.0, 10.615, 0.0], [0.0, 0.0, 61.44]], "symbols": "K K Bi K K K Bi K K K Bi K K K Bi K K K Bi K K K Bi K K K Bi K K K Bi K K K Bi K K K Bi K O O V O O V O O V O O V O O O O V O O V O O V O O V O O O O V O O V O O V O O V O O O O V O O V O O V O O V O O O O V O O V O O V O O V O O O O V O O V O O V O O V O O O O V O O V O O V O O V O O O O V O O V O O V O O V O O O O V O O V O O V O O V O O", "substrate_atoms": 40, "positions_from_the_learned_potential_A": [[0.01, 3.54, 6.94], [0.01, 0.0, 8.78], [3.07, 1.77, 8.71], [6.12, 3.54, 10.59], [3.06, 1.77, 12.39], [0.0, 0.0, 14.21], [-0.0, 3.54, 14.21], [3.06, 1.77, 16.02], [-0.0, 3.54, 17.82], [0.0, 0.0, 19.63], [3.06, 1.77, 19.63], [-0.0, 3.54, 21.45], [3.06, 1.77, 23.25], [0.0, 0.0, 25.06], [-0.0, 3.54, 25.06], [3.06, 1.77, 26.88], [1.36, 4.59, 30.43], [2.95, 10.52, 31.5], [6.08, 0.54, 29.28], [5.91, 3.13, 33.47], [3.07, 8.85, 6.94], [3.07, 5.31, 8.78], [0.01, 7.08, 8.71], [3.06, 8.84, 10.59], [6.13, 7.08, 12.39], [3.06, 5.31, 14.21], [3.06, 8.85, 14.21], [6.13, 7.08, 16.02], [3.06, 8.85, 17.82], [3.06, 5.31, 19.63], [6.13, 7.08, 19.63], [3.06, 8.85, 21.45], [6.13, 7.08, 23.25], [3.06, 5.31, 25.06], [3.06, 8.85, 25.06], [6.13, 7.08, 26.88], [3.01, 8.95, 28.47], [4.07, 6.78, 32.66], [6.07, 8.3, 30.23], [5.99, 10.19, 33.43], [5.87, 6.69, 54.5], [3.61, 6.72, 53.11], [5.48, 6.7, 53.0], [5.47, 4.95, 52.39], [1.17, 6.73, 52.19], [2.71, 6.72, 51.66], [2.99, 4.95, 51.18], [4.78, 6.73, 50.74], [5.07, 4.96, 50.27], [0.48, 4.97, 49.74], [2.3, 6.71, 49.52], [2.3, 4.9, 48.92], [4.15, 4.96, 48.83], [5.85, 6.8, 47.4], [1.96, 4.86, 47.4], [3.67, 6.71, 45.97], [5.52, 6.75, 45.86], [5.53, 4.94, 45.25], [1.23, 6.63, 45.1], [2.74, 6.74, 44.52], [3.03, 4.96, 44.04], [4.83, 6.71, 43.63], [5.12, 4.93, 43.15], [0.51, 5.04, 42.57], [2.34, 6.73, 42.43], [2.34, 4.92, 41.81], [4.19, 4.96, 41.7], [5.89, 6.8, 40.28], [2.0, 4.86, 40.27], [3.68, 6.7, 38.85], [5.58, 6.75, 38.76], [5.53, 4.97, 38.11], [1.22, 6.71, 37.91], [2.79, 6.72, 37.43], [3.03, 4.97, 36.86], [4.81, 6.73, 36.45], [5.11, 4.97, 36.07], [0.52, 4.96, 35.41], [2.4, 6.72, 35.13], [2.31, 4.96, 34.67], [4.19, 4.93, 34.51], [1.92, 4.91, 33.06], [5.87, 10.23, 54.5], [3.61, 10.26, 53.11], [5.48, 10.24, 53.0], [5.47, 8.49, 52.39], [1.17, 10.26, 52.19], [2.71, 10.26, 51.66], [2.99, 8.49, 51.18], [4.78, 10.26, 50.74], [5.07, 8.5, 50.27], [0.48, 8.5, 49.74], [2.3, 10.25, 49.52], [2.3, 8.43, 48.92], [4.15, 8.5, 48.83], [5.85, 10.34, 47.4], [1.96, 8.4, 47.4], [3.67, 10.24, 45.97], [5.52, 10.29, 45.86], [5.53, 8.47, 45.25], [1.23, 10.17, 45.1], [2.74, 10.28, 44.52], [3.03, 8.49, 44.04], [4.83, 10.25, 43.63], [5.12, 8.47, 43.15], [0.51, 8.57, 42.57], [2.34, 10.27, 42.43], [2.34, 8.45, 41.81], [4.19, 8.5, 41.7], [5.89, 10.34, 40.28], [2.0, 8.4, 40.27], [3.69, 10.26, 38.82], [5.55, 10.28, 38.76], [5.52, 8.49, 38.13], [1.21, 10.26, 37.93], [2.75, 10.26, 37.4], [3.03, 8.48, 36.89], [4.84, 10.26, 36.45], [5.15, 8.48, 36.11], [0.55, 8.5, 35.47], [2.37, 10.29, 35.32], [2.37, 8.51, 34.75], [4.24, 8.54, 34.57], [2.07, 8.63, 33.15], [5.87, 3.15, 54.5], [3.61, 3.19, 53.11], [5.48, 3.16, 53.0], [5.47, 1.41, 52.39], [1.17, 3.19, 52.19], [2.71, 3.18, 51.66], [2.99, 1.42, 51.18], [4.78, 3.19, 50.74], [5.07, 1.42, 50.27], [0.48, 1.43, 49.74], [2.3, 3.17, 49.52], [2.3, 1.36, 48.92], [4.15, 1.42, 48.83], [5.85, 3.26, 47.4], [1.96, 1.33, 47.4], [3.67, 3.17, 45.97], [5.52, 3.21, 45.86], [5.53, 1.4, 45.25], [1.23, 3.09, 45.1], [2.74, 3.2, 44.52], [3.03, 1.42, 44.04], [4.83, 3.17, 43.63], [5.12, 1.39, 43.15], [0.51, 1.5, 42.57], [2.34, 3.19, 42.43], [2.34, 1.38, 41.81], [4.19, 1.42, 41.7], [5.89, 3.26, 40.28], [2.0, 1.33, 40.27], [3.69, 3.2, 38.8], [5.56, 3.23, 38.76], [5.52, 1.44, 38.13], [1.21, 3.19, 37.92], [2.75, 3.2, 37.39], [3.05, 1.43, 36.89], [4.84, 3.2, 36.41], [5.16, 1.41, 36.2], [0.52, 1.41, 35.5], [2.36, 3.18, 35.27], [2.47, 1.43, 34.75], [4.23, 1.39, 34.51], [1.87, 1.44, 33.21]], "relaxed_positions_A": [[0.01, 3.54, 6.94], [0.01, 0.0, 8.78], [3.07, 1.77, 8.71], [6.12, 3.54, 10.59], [3.06, 1.77, 12.39], [0.0, 0.0, 14.21], [0.0, 3.54, 14.21], [3.06, 1.77, 16.02], [0.0, 3.54, 17.82], [0.0, 0.0, 19.63], [3.06, 1.77, 19.63], [0.0, 3.54, 21.45], [3.06, 1.77, 23.25], [0.0, 0.0, 25.06], [0.0, 3.54, 25.06], [3.06, 1.77, 26.88], [1.44, 4.66, 30.5], [2.97, 10.49, 31.51], [6.08, 0.51, 29.21], [5.9, 3.16, 33.51], [3.07, 8.85, 6.94], [3.07, 5.31, 8.78], [0.01, 7.08, 8.71], [3.06, 8.84, 10.59], [6.13, 7.08, 12.39], [3.06, 5.31, 14.21], [3.06, 8.85, 14.21], [6.13, 7.08, 16.02], [3.06, 8.85, 17.82], [3.06, 5.31, 19.63], [6.13, 7.08, 19.63], [3.06, 8.85, 21.45], [6.13, 7.08, 23.25], [3.06, 5.31, 25.06], [3.06, 8.85, 25.06], [6.13, 7.08, 26.88], [3.02, 8.98, 28.46], [4.13, 6.78, 32.7], [6.11, 8.3, 30.23], [5.99, 10.19, 33.45], [5.88, 6.67, 54.52], [3.61, 6.7, 53.13], [5.48, 6.68, 53.02], [5.47, 4.93, 52.41], [1.17, 6.7, 52.21], [2.71, 6.7, 51.69], [2.99, 4.93, 51.2], [4.78, 6.7, 50.77], [5.07, 4.94, 50.29], [0.48, 4.94, 49.76], [2.3, 6.69, 49.54], [2.3, 4.87, 48.95], [4.15, 4.94, 48.85], [5.86, 6.78, 47.42], [1.97, 4.84, 47.42], [3.67, 6.68, 45.99], [5.52, 6.72, 45.89], [5.53, 4.91, 45.27], [1.23, 6.61, 45.12], [2.74, 6.71, 44.54], [3.03, 4.93, 44.06], [4.84, 6.69, 43.66], [5.12, 4.91, 43.18], [0.51, 5.01, 42.6], [2.34, 6.71, 42.45], [2.34, 4.89, 41.84], [4.19, 4.94, 41.73], [5.89, 6.78, 40.3], [2.0, 4.84, 40.3], [3.67, 6.71, 38.83], [5.57, 6.74, 38.78], [5.5, 4.97, 38.13], [1.2, 6.72, 37.94], [2.76, 6.72, 37.42], [3.02, 4.96, 36.85], [4.8, 6.73, 36.45], [5.14, 4.97, 36.13], [0.51, 4.96, 35.45], [2.39, 6.72, 35.18], [2.37, 4.95, 34.7], [4.2, 4.94, 34.55], [1.96, 4.92, 33.09], [5.88, 10.21, 54.52], [3.61, 10.24, 53.13], [5.48, 10.22, 53.02], [5.47, 8.46, 52.41], [1.17, 10.24, 52.21], [2.71, 10.24, 51.69], [2.99, 8.47, 51.2], [4.78, 10.24, 50.77], [5.07, 8.48, 50.29], [0.48, 8.48, 49.76], [2.3, 10.23, 49.54], [2.3, 8.41, 48.95], [4.15, 8.48, 48.85], [5.86, 10.31, 47.42], [1.97, 8.38, 47.42], [3.67, 10.22, 45.99], [5.52, 10.26, 45.89], [5.53, 8.45, 45.27], [1.23, 10.14, 45.12], [2.74, 10.25, 44.54], [3.03, 8.47, 44.06], [4.84, 10.23, 43.66], [5.12, 8.45, 43.18], [0.51, 8.55, 42.6], [2.34, 10.24, 42.45], [2.34, 8.43, 41.84], [4.19, 8.48, 41.73], [5.89, 10.31, 40.3], [2.0, 8.38, 40.3], [3.67, 10.26, 38.82], [5.56, 10.27, 38.78], [5.49, 8.49, 38.15], [1.19, 10.27, 37.95], [2.74, 10.26, 37.42], [3.02, 8.49, 36.89], [4.83, 10.26, 36.47], [5.16, 8.49, 36.16], [0.54, 8.5, 35.48], [2.36, 10.29, 35.3], [2.4, 8.51, 34.76], [4.23, 8.54, 34.59], [2.06, 8.59, 33.16], [5.88, 3.13, 54.52], [3.61, 3.16, 53.13], [5.48, 3.14, 53.02], [5.47, 1.39, 52.41], [1.17, 3.16, 52.21], [2.71, 3.16, 51.69], [2.99, 1.39, 51.2], [4.78, 3.16, 50.77], [5.07, 1.4, 50.29], [0.48, 1.4, 49.76], [2.3, 3.15, 49.54], [2.3, 1.34, 48.95], [4.15, 1.4, 48.85], [5.86, 3.24, 47.42], [1.97, 1.3, 47.42], [3.67, 3.14, 45.99], [5.52, 3.19, 45.89], [5.53, 1.37, 45.27], [1.23, 3.07, 45.12], [2.74, 3.18, 44.54], [3.03, 1.39, 44.06], [4.84, 3.15, 43.66], [5.12, 1.37, 43.18], [0.51, 1.47, 42.6], [2.34, 3.17, 42.45], [2.34, 1.35, 41.84], [4.19, 1.4, 41.73], [5.89, 3.24, 40.3], [2.0, 1.3, 40.3], [3.68, 3.2, 38.81], [5.57, 3.21, 38.78], [5.49, 1.43, 38.15], [1.2, 3.19, 37.95], [2.74, 3.2, 37.41], [3.04, 1.43, 36.88], [4.82, 3.19, 36.43], [5.15, 1.42, 36.2], [0.51, 1.42, 35.5], [2.36, 3.18, 35.26], [2.44, 1.43, 34.75], [4.22, 1.39, 34.53], [1.88, 1.44, 33.2]], "largest_force_eV_per_A": 0.06}, "notes_on_the_results": {"warnings": ["Spin–orbit coupling may close or invert K₃Bi's gap, so its edges may be out by a few tenths of an eV.", "In r²SCAN's narrower gaps the two crystals' bands overlap, so charge that passes between them may make the offsets too small.", "The joined cell has rearranged, moving an atom of Bi in K₃Bi by 3.5 Å, and another search could end elsewhere.", "The crystals have begun to react or mix, and the values include that. These atoms have lost at least half of their shortest bonds to their own crystal, and are bonded to the other: 1 K of K₃Bi (from Bi to O).", "The comparison with measurements had no search of the whole zone, and took every spin–orbit shift from r²SCAN, so it doesn't test how the edges of K₃Bi are found here."]}, "run_times": ["structure search with the learned potential PET-MAD and D3 (166 atoms): 583 s on 16 vCPUs (AMD EPYC).", "r²SCAN+rVV10 potentials and edges of a bulk crystal in our DFT code, 2 runs (8 to 14 atoms): 6 to 8 s each on 16 vCPUs (AMD EPYC).", "HSE06 band edges of a bulk crystal in our DFT code, 2 runs (8 to 14 atoms): 11 to 17 s each on 16 vCPUs (AMD EPYC).", "r²SCAN+rVV10 relaxation of a slab in our DFT code, 3 runs (40 to 166 atoms): 25 to 905 s each on 16 vCPUs (AMD EPYC).", "r²SCAN+rVV10 single point of a slab in our DFT code, 3 runs (40 to 166 atoms): 23 to 381 s each on 16 vCPUs (AMD EPYC).", "HSE06 band edges of K₃Bi, at listed points and over the zone, in our DFT code (8 atoms): 13 s on 16 vCPUs (Intel Xeon).", "HSE06 band edges of K₃Bi over the zone, without and with spin–orbit coupling, each started from r²SCAN, in our DFT code (8 atoms): 55 s on 16 vCPUs (Intel Xeon).", "HSE06 band edges of V₂O₅, at listed points and over the zone, in our DFT code (14 atoms): 12 s on 16 vCPUs (AMD EPYC)."]}